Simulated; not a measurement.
{"formula": "RbScCl4", "space_group": "Pbcn", "property": "effective masses", "method": {"name": "r²SCAN+rVV10 without spin–orbit coupling or phonons, as the bare bands' conductivity masses, averaged over each edge's carriers at 300 K", "program": "The DFT code and BoltzTraP2 26.3.1"}, "notes": ["A carrier's mass is the harmonic mean over directions.", "The distance to the next band is the least at one k-point, among the states within 0.1 eV of the edge.", "A density-of-states mass gives the effective density of states at 300 K, and can lie under the conductivity mass where a band isn't parabolic.", "Spin–orbit coupling splits a degenerate valence top, and can make the holes' density-of-states mass lighter.", "Values are capped at 50 mₑ. A heavier mass is only rough, and the interpolation's noise can make it far too light.", "Coordinates of k are in the reciprocal axes of the conventional cell.", "The remaining notes are on the crystal's structure and ground state.", "The gap of a halide in r²SCAN+rVV10 is typically 25 to 35% too narrow, by our tests."], "caution": "Some of these results are doubtful; see the notes after them.", "values": {"electron_mass_mₑ": 30, "electron_masses_by_direction_mₑ": {"along c": 21, "along a": 29, "along b": "over 50"}, "electron_density_of_states_mass_mₑ": 17, "effective_density_of_conduction_states_at_300_K_per_cm3": 1.8e+21, "conduction_bottom_at": "Γ", "distance_to_the_next_conduction_band_eV": 0.0, "hole_mass_mₑ": 6.1, "hole_masses_by_direction_mₑ": {"along a": 3.0, "along c": 7.0, "along b": "over 50"}, "hole_density_of_states_mass_mₑ": 7.4, "effective_density_of_valence_states_at_300_K_per_cm3": 5e+20, "valence_top_at": "zone-boundary point k = (0, 0.5, 0)", "distance_to_the_next_valence_band_eV": 0.0}, "structure": {"cell": {"a": 7.251, "b": 16.755, "c": 6.404}, "sites": [["Rb", "4c", 0, 0.1703, 0.25], ["Sc", "4c", 0, 0.4338, 0.25], ["Cl", "8d", 0.189, 0.4546, 0.5752], ["Cl", "8d", 0.2171, 0.3351, 0.1349]], "relaxed_in": "r²SCAN+rVV10", "starting_structure": "a guess, made by putting other elements into another crystal's structure, and relaxing or resizing it with learned potentials"}, "ground_state": {"method": "r²SCAN+rVV10", "program": "dft", "energy_above_hull_meV_per_atom": 39, "magnetic_order": "none"}, "notes_on_the_results": {"notes": ["Electrons, whose edge lies at Γ: 20.9 mₑ along c, 28.7 along a and 53 along b, with a harmonic mean of 29.5. Their density-of-states mass, with all bands and valleys, is 17.2 mₑ. At the edge's own wavevector, the next band lies 0.04 eV higher. Among the states within 0.1 eV of the edge, that vertical distance falls to zero.", "The valence band comes within 0.02 eV of its top at Γ too.", "Holes, whose edge lies at the zone-boundary point k = (0, 0.5, 0): 2.96 mₑ along a, 7.05 along c and over 82 along b, with a harmonic mean of 6.10. Their band comes within 0.02 eV of that edge at Γ, where the gap counts as direct. Their density-of-states mass, with all bands and valleys, is 7.38 mₑ. Two bands meet at the edge, to within 5 meV.", "A check of the slopes at some points suggests that the interpolation makes the electrons about 7% too light."], "on_the_method": {"known_error": "We have no test on bands as narrow as its electrons' and holes', whose masses depend strongly on the functional, and whose real carriers often hop as small polarons."}}, "run_times": {"this_property": ["r²SCAN+rVV10 single point with band energies, 5 runs (24 atoms, 12 k-points): from 16 s (bands at 24 k-points) to 2.3 min (bands at 320 k-points) on 16 vCPUs (Intel Xeon), summing to 5.0 min.", "r²SCAN+rVV10 single point with band energies (24 atoms, 12 k-points, bands at 1 k-point): 14 s on 4 vCPUs (Intel Xeon).", "BoltzTraP2, band interpolation and Boltzmann transport (24 atoms, 25 bands, 183 irreducible k-points): 4 s on 4 vCPUs (Intel Xeon).", "Together these used 80 vCPU-minutes."]}}